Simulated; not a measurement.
{"series": "Adsorption of CoCp(CO)2 on H-ended Si", "what_changes": "the face", "about": "These values are gathered from the members' own records, and the series may have further members that aren't given here. A pair of members is compared in the methods that have both. The methods disagree on it if two put it in opposite orders, each by more than any stated margin, and it's otherwise too close to tell if one is within that margin. Signs are counted likewise. A percentage is null where the mean size is within the margin. Agreement between methods doesn't show that they're right.", "quantities": [{"quantity": "adsorption energy, in eV", "methods_and_checks": ["Plane-wave PAW DFT, with one adsorbate in a periodic slab's cell. A learned potential proposed the poses, r²SCAN+rVV10 relaxed the best, and the other functionals took its lowest structure, which they relaxed again on metals and left as it was elsewhere, so another form may be lower in them. Each value is for the lowest structure found in which the adsorbate stays whole, counted from the clean slab and the free adsorbate, and is negative for binding. A member that reacted in every start, or in effect in its lowest structure, is missing. Reactions weren't searched for and no barrier was calculated, so a member with no remark on a lower product may be only metastable too. Members can also differ in their cell, as each one's coverage shows, and unlike surfaces in their slab's thickness and in how fully they're ended."], "members": [{"member": "Si(100)-(2×1), with one H on each dimer atom", "note": "0.8 per nm²; no bond to the surface; its class is unchecked against measurements", "r²SCAN+rVV10": -0.43, "rev-vdW-DF2": -0.39, "RPBE-D3": -0.38, "HSE06-D3": -0.5, "ωB97M-V": -0.5}, {"member": "Si(110), with one H on each top Si atom", "note": "0.8 per nm²; no bond to the surface; its class is unchecked against measurements", "r²SCAN+rVV10": -0.42, "rev-vdW-DF2": -0.4, "RPBE-D3": -0.41, "HSE06-D3": -0.49, "ωB97M-V": -0.49}, {"member": "Si(111), with one H on each top Si atom", "note": "0.9 per nm²; no bond to the surface; its class is unchecked against measurements", "r²SCAN+rVV10": -0.38, "rev-vdW-DF2": -0.37, "RPBE-D3": -0.38, "HSE06-D3": -0.49, "ωB97M-V": -0.45}], "agreement": {"margin": 0.05, "all methods": {"on_each_member's_sign": {"agree": 3, "disagree": 0}, "on_each_pair's_order": {"agree": 0, "disagree": 0, "too_close_to_tell": 3}}, "rev-vdW-DF2 against r²SCAN+rVV10": {"on_each_member's_sign": {"agree": 3, "disagree": 0}, "on_each_pair's_order": {"agree": 0, "disagree": 0, "too_close_to_tell": 3}, "mean_difference": 0.0233, "mean_absolute_difference_as_percent_of_the_mean_size": 5.7, "mean_absolute_difference_in_changes_between_members_as_percent_of_their_mean_size": null}, "RPBE-D3 against r²SCAN+rVV10": {"on_each_member's_sign": {"agree": 3, "disagree": 0}, "on_each_pair's_order": {"agree": 0, "disagree": 0, "too_close_to_tell": 3}, "mean_difference": 0.02, "mean_absolute_difference_as_percent_of_the_mean_size": 4.9, "mean_absolute_difference_in_changes_between_members_as_percent_of_their_mean_size": null}, "HSE06-D3 against r²SCAN+rVV10": {"on_each_member's_sign": {"agree": 3, "disagree": 0}, "on_each_pair's_order": {"agree": 0, "disagree": 0, "too_close_to_tell": 3}, "mean_difference": -0.0833, "mean_absolute_difference_as_percent_of_the_mean_size": 20.3, "mean_absolute_difference_in_changes_between_members_as_percent_of_their_mean_size": null}, "ωB97M-V against r²SCAN+rVV10": {"on_each_member's_sign": {"agree": 3, "disagree": 0}, "on_each_pair's_order": {"agree": 0, "disagree": 0, "too_close_to_tell": 3}, "mean_difference": -0.07, "mean_absolute_difference_as_percent_of_the_mean_size": 17.1, "mean_absolute_difference_in_changes_between_members_as_percent_of_their_mean_size": null}}}]}